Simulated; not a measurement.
{"property": "local vibrational modes of a defect", "host": "α-Al₂O₃", "formula": "Al2O3", "defect": "C on a site of O paired with Mg on a site of Al", "symbol": "C_O–Mg_Al", "charge": "0", "space_group_of_the_host": "R-3c", "series": ["Local modes of C on a site of O paired with another defect, in α-Al₂O₃", "Local modes of C_O–Mg_Al in α-Al₂O₃, by charge", "Local modes of C_O–Mg_Al(0) across hosts"], "method": "Every value is calculated by DFT, and not measured, in the plane-wave PAW program VASP 6.6.1, and is in the meta-GGA r²SCAN unless it's under another method's name. The cell has 80 sites, on the lattice of r²SCAN in our DFT code, with one mean-value k-point, a cutoff of 500 eV and the PAW files Al, C_GW_new, Mg and O_GW_new. Each run began with a rough one in PBEsol. The form and spin that it starts from were the lowest at this charge in HSE06, in a search of many sites, shapes and spins in our DFT code, on an earlier build, in which this charge is stable for some Fermi levels. That leaves out states whose carrier spreads into the host's bands. Such a search misses a lower form in about 4% of cases. r²SCAN relaxed that start, and moved the light atom (C#1) by ±0.02 Å along three axes. The other force constants began as the perfect supercell's in r²SCAN, with guessed springs for new bonds. Those that a local mode needs were then calculated, by further moves along it, until at least 95% of it lay along calculated moves. That analysis is by our own code. To compare methods, the screened hybrid HSE06 and the GGAs PBEsol and RPBE were each set to relax the defect in that cell, and to move it there along the highest of those modes, up to three (only the highest of a degenerate set), allowing for a small change in their shape. All keep that one lattice. Each method's own would change its values. There is no dispersion term, spin–orbit coupling, temperature or zero-point expansion of the lattice.", "lab_check": "For modes of heavier atoms, r²SCAN passed a check against 45 measured lines in semiconductors, with none in an oxide. It found no mode for one. Its harmonic values of the rest were 2.0% off on average and 9% at worst, and its changes between defects in one host were 8% off, with the right sign in 269 of the 270 that were over 3%. HSE06 was about 2% off, and PBEsol and RPBE 3 to 4% too low. Over both H and heavier atoms, 45 isotope shifts were 4.6% off. Most of the measured lines were read in abstracts, reviews and tables, and no mode in a gap of the host's bands was among them.", "known_error": "In 95 defects in oxides, nitrides and other crystals with wide gaps, a cell of about twice this size changed local modes by 0.5% on average and 2.6% at most, but for one that relaxed otherwise. A 2×2×2 k-mesh changed those of about 120 defects by 0.2% on average and 3% at most. Harder PAW files at 950 eV changed 115 defects' modes by 0.5% on average and 7% at most. Moving every atom changed three defects' by at most 0.2%. A mode near a band's edge can count as local in one cell and not in another, and one can be missed if it's weakly localised, above all in a gap, or if it lies mostly on a displaced neighbour. Under 1,000 cm⁻¹ HSE06's values, which come from its forces, are now and then rough. ", "definitions": "A local mode here lies outside the perfect crystal's phonon bands (over 1% above their top, or in a gap and 2.5% clear of them), and has at least 30% of its kinetic energy on the light atoms and their neighbours. The defect's other atoms may have modes of their own, which are given apart, and only where they were calculated and lie over 2% above the bands. The point group is that of the atoms within about 3 Å of the defect, to 0.05 Å. Modes that it makes degenerate are given as one, at their mean, since the cell's shape and its k-points can split them, and can lower the point group too. Wavenumbers are harmonic unless they're called anharmonic, and are for each element's commonest isotope. Whether a mode shows in infrared absorption or Raman scattering isn't calculated. A light atom's force constants and own wavenumbers are with every other atom held, along its three principal axes, and aren't lines of a spectrum. Its quartiles are those of the wavenumbers among which its kinetic energy along that axis is shared once all atoms move. Inside the host's bands these are rough, since they rest mostly on the perfect crystal's force constants, and are no sharp lines. A small v is a vacancy.", "notes": ["In the search this charge was stable over less than 0.15 eV of Fermi levels in HSE06, so it may not occur in equilibrium."], "structure_in_r²SCAN": {"shape": "One C lies 0.57 Å from a 4-fold site of O, with 1 O at 1.61 Å and 3 Al at 1.93 to 2.05 Å. One Mg lies on a 6-fold site of Al, with 5 O at 1.94 to 2.13 Å and 1 C at 2.44 Å. Those two atoms are 2.44 Å apart. Of the host's other atoms, these have drawn apart: Al–O from 1.97 to 2.74 Å.", "point_group": "C1", "atoms_Å": {"C#1": "0.000 0.000 0.000", "O#2": "-0.465 -0.867 1.279", "Al#3": "-1.424 0.180 -1.296", "Al#4": "1.345 -1.161 0.898", "Al#5": "1.145 1.615 0.518", "Mg#6": "1.084 -1.219 -1.815"}, "largest_force_left_eV/Å": 0.006}, "electrons_in_r²SCAN": {"net_spin_μB": 1, "moments_in_the_atoms'_spheres_μB": {"C#1": 0.46}, "least_gap_within_one_spin_at_the_k_point_eV": 2.44, "energies_of_other_net_spins_above_it_unrelaxed_eV": {"3 μB": 3.91}}, "top_of_the_host's_phonon_bands_in_r²SCAN": "877 cm⁻¹, from the force constants of a perfect cell of 190 sites. Those lack the long-range field of the longest longitudinal optical waves, which may lie higher, or in a gap. Without that field a gap among the optical bands can also close, and a mode in it then isn't listed.", "local_modes": [{"r²SCAN_wavenumber_cm⁻¹": 934, "degeneracy": 1, "lies": "6% above the host's phonon bands", "shares_of_its_kinetic_energy": {"C#1": 0.72, "Al#3": 0.12, "Al#4": 0.04}, "moves_for_a_longest_of_1": {"C#1": "0.76 -0.07 0.65", "O#2": "0.05 0.00 -0.10", "Al#3": "-0.20 0.01 -0.18", "Al#4": "-0.13 0.09 -0.04", "Al#5": "-0.04 -0.03 -0.02"}, "changes_of_bonds_with_those_moves": {"C#1–O#2": -0.42, "C#1–Al#3": 1.27, "C#1–Al#4": -1.0, "C#1–Al#5": -0.58}, "direction_of_C#1's_move": "49° from the c axis", "isotopes_in_r²SCAN": [{"change": "¹³C in place of ¹²C at C#1", "wavenumber_cm⁻¹": 908, "shift_cm⁻¹": -25.5}], "by_method_cm⁻¹": {"r²SCAN": 934, "HSE06": 937, "PBEsol": 921, "RPBE": 930}, "methods'_range_as_%_of_their_mean": 1.7}], "light_atoms_in_r²SCAN": [{"atom": "C#1", "neighbours_Å": {"O#2": 1.613, "Al#3": 1.934, "Al#4": 1.991, "Al#5": 2.046}, "principal_axes": [{"axis": "-0.78 0.03 -0.63", "force_constant_eV/Å²": 32.0, "own_wavenumber_cm⁻¹": 852, "quartiles_cm⁻¹": [830, 930, 930]}, {"axis": "0.06 1.00 -0.04", "force_constant_eV/Å²": 15.3, "own_wavenumber_cm⁻¹": 588, "quartiles_cm⁻¹": [460, 620, 680]}, {"axis": "0.63 -0.07 -0.78", "force_constant_eV/Å²": 11.6, "own_wavenumber_cm⁻¹": 513, "quartiles_cm⁻¹": [410, 480, 600]}]}], "bonds_by_method_Å": {"C#1–O#2": {"r²SCAN": 1.613, "HSE06": 1.562, "PBEsol": 1.578, "RPBE": 1.614}}, "host_crystal": {"primitive_cell_Å": ["-4.7596 0.0000 0.0000", "2.3798 -4.1219 0.0000", "-2.3798 1.3740 4.3321"], "supercell_matrices": {"80 sites": [[-2, -2, 0], [-2, 0, 0], [0, 0, -2]]}}, "run_times": ["r²SCAN relaxation, force constants and local modes, in VASP, in the small cell (80 atoms): 1,675 s on 16 vCPUs (AMD EPYC).", "HSE06 relaxation and displacements, in VASP, in the small cell (80 atoms): 1,623 s on 32 vCPUs (AMD EPYC).", "PBEsol relaxation and displacements, in VASP, in the small cell (80 atoms): 353 s on 16 vCPUs (AMD EPYC).", "RPBE relaxation and displacements, in VASP, in the small cell (80 atoms): 323 s on 16 vCPUs (Intel Xeon).", "r²SCAN single point at another spin, in VASP, in the small cell (80 atoms): 116 s on 16 vCPUs (AMD EPYC)."]}